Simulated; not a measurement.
{"formula": "Ba3Y2TcO9", "space_group": "P-3m1", "property": "magnetic ground state among collinear orders", "method": {"name": "r²SCAN", "program": "dft", "known_error": "On oxides and halides that come out as metals without a U in our tests, it told rightly whether a magnet has a net moment or is an antiferromagnet in 25 of 44, and gave moments to 32 of 38 that have no magnetic order. Its competing phases and elements may have used any of our builds. Put on one zero, their energies agreed within 0.13 meV per atom in nine of ten, but about one magnetic run in fifty ended in another state."}, "notes": ["The moments are spins alone, and a site's is that within a sphere whose radius is about 0.4 of its atom's shortest bond. That holds only a third to three quarters of a 4d or 5d ion's spin.", "The polarisation is averaged over about 0.1 eV.", "Without a U, r²SCAN can turn an insulating oxide or halide with moments into a metal.", "r²SCAN can give a metal moments that are too large, or that the real one lacks, and can choose the wrong order."], "caution": "Some of these results are doubtful; see the notes after them.", "values": {"magnetic_order": "ferromagnetic", "kind_of_order_is_decided_in_this_method": false, "net_moment_μB_per_formula_unit": 1.0, "magnetisation_T": 0.051, "site_moments_μB": {"Tc": 0.55}, "spin_polarisation_at_fermi_level_percent": 100, "whole_band_gap_of_the_insulating_spin_eV": 1.6, "list_of_orders": [{"order": "parallel spins", "energy_meV_per_magnetic_atom": 0}, {"order": "spins opposed in none of the Tc–Tc pairs at 6.03 Å and all at 7.33 Å", "energy_meV_per_magnetic_atom": 1.1}, {"order": "spins opposed in 1/3 of the Tc–Tc pairs at 6.03 Å and none at 7.33 Å", "energy_meV_per_magnetic_atom": 6.6}, {"order": "spins opposed in 2/3 of the Tc–Tc pairs at 6.03 Å and all at 7.33 Å", "energy_meV_per_magnetic_atom": 15.7}]}, "structure": {"cell": {"a": 6.026, "c": 7.335}, "sites": [["Ba", "1a", 0, 0, 0], ["Ba", "2d", "1/3", "2/3", 0.317], ["Y", "2d", "1/3", "2/3", 0.8278], ["Tc", "1b", 0, 0, 0.5], ["O", "3e", 0.5, 0, 0], ["O", "6i", 0.1517, 0.8483, 0.6476]], "relaxed_in": "r²SCAN", "starting_structure": "a guess, made by putting other elements into another crystal's structure, and relaxing or resizing it with learned potentials"}, "ground_state": {"method": "r²SCAN", "program": "dft", "energy_above_hull_meV_per_atom": 9}, "notes_on_the_results": {"notes": ["By their coarse meshes of k-points, the list's energies can be several meV off.", "The magnetic order is undecided, since the lowest states are too close to rank with confidence. One of them has opposed spins and no net moment, and the values are for another.", "This is the lowest state found from eight collinear starts. The list's distances and energies, per Tc, are from rougher runs with fewer k-points, on the structure relaxed from parallel spins. With the full k-points, and relaxed only where that promised a gain, the best other state lies 0.9 meV per Tc higher. The list leaves out further states, from +16.3 up.", "The Tc ions lie on a symmetry axis and, by a rough count from the net moment, may have their d level partly filled. Uniform strains that split it led to no clearly lower state, but no run started from a Jahn–Teller distortion that alternates from ion to ion. So r²SCAN could have missed a gap that needs such a distortion, or an order of the orbitals or charges.", "It is a half-metal, with its gap in the minority spin."]}}